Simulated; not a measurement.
{"series": "Pairs of Te on a site of Si with a defect between the sites in silicon, at the charge +1", "what_changes": "the partner", "about": "These values are gathered from the members' own records, and the series may have further members that aren't given here. A pair of members is compared in the methods that have both. The methods disagree on it if two put it in opposite orders, each by more than any stated margin, and it's otherwise too close to tell if one is within that margin. Signs are counted likewise. A percentage is null where the mean size is within the margin. Agreement between methods doesn't show that they're right.", "quantities": [{"quantity": "the relaxation volume with the Fermi level tied to the conduction band's edge, in Å³", "methods_and_checks": ["Plane-wave PAW DFT, from supercells' stresses, with each method on its own lattice. Against measurements, and as a share of their mean size, HSE06 missed the volumes of 12 dopants in Si, Ge, GaAs and diamond by 20% on average, the pressure shifts of 16 levels in Si, Ge, GaAs and InP by 19%, and the traceless dipoles of 6 defects in Si and diamond by 26%, with every clear sign right. Most of those levels' shifts are largely the band's own. No other host was checked, and so no oxide or nitride."], "members": [{"member": "an interstitial Cl", "HSE06": 28.2, "DD-r²SCAN": 29.1, "r²SCAN": 29.3}, {"member": "an interstitial F", "HSE06": 18.7, "DD-r²SCAN": 19.2, "r²SCAN": 19.4}, {"member": "an interstitial H", "HSE06": 12.9, "DD-r²SCAN": 13.5, "r²SCAN": 13.6}, {"member": "an interstitial N", "HSE06": 18.9, "DD-r²SCAN": 19.3, "r²SCAN": 19.4}], "agreement": {"margin": 0.7, "all methods": {"on_each_member's_sign": {"agree": 4, "disagree": 0}, "on_each_pair's_order": {"agree": 5, "disagree": 0, "too_close_to_tell": 1}}, "DD-r²SCAN against HSE06": {"on_each_member's_sign": {"agree": 4, "disagree": 0}, "on_each_pair's_order": {"agree": 5, "disagree": 0, "too_close_to_tell": 1}, "mean_difference": 0.6, "mean_absolute_difference_as_percent_of_the_mean_size": 3.0, "mean_absolute_difference_in_changes_between_members_as_percent_of_their_mean_size": 3.5}, "r²SCAN against HSE06": {"on_each_member's_sign": {"agree": 4, "disagree": 0}, "on_each_pair's_order": {"agree": 5, "disagree": 0, "too_close_to_tell": 1}, "mean_difference": 0.75, "mean_absolute_difference_as_percent_of_the_mean_size": 3.8, "mean_absolute_difference_in_changes_between_members_as_percent_of_their_mean_size": 3.9}}}]}